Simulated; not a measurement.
{"series": "Diffusion of the N interstitial along grain boundaries of TaN (WC type)", "what_changes": "the boundary", "about": "These values are gathered from the members' own records, and the series may have further members that aren't given here. A pair of members is compared in the methods that have both. The methods disagree on it if two put it in opposite orders, each by more than any stated margin, and it's otherwise too close to tell if one is within that margin. Signs are counted likewise. A percentage is null where the mean size is within the margin. Agreement between methods doesn't show that they're right.", "quantities": [{"quantity": "migration barrier in the easiest direction, in eV", "methods_and_checks": ["r²SCAN forms and saddles in the DFT code, from a learned potential's search, with the other methods as single points on those structures, scaled to their own lattices. They're at 0 K, with one defect in a small periodic cell. Each migration barrier counts from the lowest state in its own cell, so a boundary that binds the mover can have a higher one than the crystal and still carry more. A migration barrier leaves out the cost of forming the defect. No antisites were sought. Too few measurements could be compared to pass or fail our migration barriers in conducting compounds. The mean error of r²SCAN was 1.56 eV for 3 loosely measured activation energies of guests in films of TiN (205% of their size, with all of ours too high). Such measurements disagree widely, and a film may have open gaps between its grains."], "members": [{"member": "(0001) twin boundary", "r²SCAN": 2.21, "PBEsol": 2.02, "RPBE": 2.06}, {"member": "(10-12) twin boundary", "note": "For the N interstitial, at the boundary: in this narrow cell it can travel through its periodic image, by a closed row of displaced atoms or by leaving a part of itself behind, which is no lone defect's route. Such forms, and the hops whose proposed paths do so, were set aside. ", "r²SCAN": 0.99, "PBEsol": 1.14, "RPBE": 0.93}, {"member": "(10-11) twin boundary", "r²SCAN": 2.62, "PBEsol": 2.18, "RPBE": 2.24}, {"member": "Σ7 (21-30) twin boundary", "r²SCAN": 1.36, "PBEsol": 1.34, "RPBE": 1.1}, {"member": "Σ13 (31-40) twin boundary", "r²SCAN": 1.92, "PBEsol": 1.84, "RPBE": 1.7}, {"member": "(10-13) twin boundary", "r²SCAN": 1.06, "PBEsol": 1.13, "RPBE": 1.13}, {"member": "(11-21) twin boundary", "r²SCAN": 1.56, "PBEsol": 1.82, "RPBE": 1.41}, {"member": "(11-22) twin boundary", "r²SCAN": 0.38, "PBEsol": 0.34, "RPBE": 0.35}], "agreement": {"margin": 0.05, "all methods": {"on_each_member's_sign": {"agree": 8, "disagree": 0}, "on_each_pair's_order": {"agree": 25, "disagree": 0, "too_close_to_tell": 3}}, "PBEsol against r²SCAN": {"on_each_member's_sign": {"agree": 8, "disagree": 0}, "on_each_pair's_order": {"agree": 26, "disagree": 0, "too_close_to_tell": 2}, "mean_difference": -0.0362, "mean_absolute_difference_as_percent_of_the_mean_size": 10.3, "mean_absolute_difference_in_changes_between_members_as_percent_of_their_mean_size": 28.8}, "RPBE against r²SCAN": {"on_each_member's_sign": {"agree": 8, "disagree": 0}, "on_each_pair's_order": {"agree": 27, "disagree": 0, "too_close_to_tell": 1}, "mean_difference": -0.148, "mean_absolute_difference_as_percent_of_the_mean_size": 10.9, "mean_absolute_difference_in_changes_between_members_as_percent_of_their_mean_size": 19.5}}}, {"quantity": "segregation energy of the lowest state, in eV (negative where it's bound)", "methods_and_checks": [{"for": ["(0001) twin boundary"], "about": "r²SCAN forms and saddles in the DFT code, from a learned potential's search, with the other methods as single points on those structures, scaled to their own lattices. They're at 0 K, with one defect in a small periodic cell. Each migration barrier counts from the lowest state in its own cell, so a boundary that binds the mover can have a higher one than the crystal and still carry more. A migration barrier leaves out the cost of forming the defect. No antisites were sought. Too few measurements could be compared to pass or fail our migration barriers in conducting compounds. The mean error of r²SCAN was 1.56 eV for 3 loosely measured activation energies of guests in films of TiN (205% of their size, with all of ours too high). Such measurements disagree widely, and a film may have open gaps between its grains."}, {"for": ["(10-12) twin boundary", "(10-11) twin boundary", "Σ7 (21-30) twin boundary", "Σ13 (31-40) twin boundary", "(10-13) twin boundary", "(11-21) twin boundary", "(11-22) twin boundary"], "about": "r²SCAN forms and saddles in the DFT code, from a learned potential's search, with the other methods as single points on those structures, scaled to their own lattices. They're at 0 K, with one defect in a small periodic cell. Each migration barrier counts from the lowest state in its own cell, so a boundary that binds the mover can have a higher one than the crystal and still carry more. A migration barrier leaves out the cost of forming the defect. No antisites were sought. Too few measurements could be compared to pass or fail our migration barriers in conducting compounds. The mean error of r²SCAN was 1.56 eV for 3 loosely measured activation energies of guests in films of TiN (205% of their size, with all of ours too high). Such measurements disagree widely, and a film may have open gaps between its grains. The perfect crystal's energy, from which a segregation energy counts, is corrected to a cell of 432 sites, by r²SCAN's change there, in every method. "}], "members": [{"member": "(0001) twin boundary", "r²SCAN": 0.14, "PBEsol": 0.12, "RPBE": 0.13}, {"member": "(10-12) twin boundary", "note": "For the N interstitial, at the boundary: in this narrow cell it can travel through its periodic image, by a closed row of displaced atoms or by leaving a part of itself behind, which is no lone defect's route. Such forms, and the hops whose proposed paths do so, were set aside. ", "r²SCAN": -5.08, "PBEsol": -5.25, "RPBE": -4.56}, {"member": "(10-11) twin boundary", "r²SCAN": -3.9, "PBEsol": -3.95, "RPBE": -3.58}, {"member": "Σ7 (21-30) twin boundary", "r²SCAN": -5.7, "PBEsol": -5.75, "RPBE": -5.08}, {"member": "Σ13 (31-40) twin boundary", "r²SCAN": -5.19, "PBEsol": -5.16, "RPBE": -4.64}, {"member": "(10-13) twin boundary", "r²SCAN": -4.4, "PBEsol": -4.42, "RPBE": -4.09}, {"member": "(11-21) twin boundary", "r²SCAN": -2.23, "PBEsol": -2.56, "RPBE": -2.13}, {"member": "(11-22) twin boundary", "r²SCAN": -5.17, "PBEsol": -5.18, "RPBE": -4.67}], "agreement": {"margin": 0.05, "all methods": {"on_each_member's_sign": {"agree": 8, "disagree": 0}, "on_each_pair's_order": {"agree": 25, "disagree": 2, "too_close_to_tell": 1}}, "PBEsol against r²SCAN": {"on_each_member's_sign": {"agree": 8, "disagree": 0}, "on_each_pair's_order": {"agree": 25, "disagree": 2, "too_close_to_tell": 1}, "mean_difference": -0.0775, "mean_absolute_difference_as_percent_of_the_mean_size": 2.1, "mean_absolute_difference_in_changes_between_members_as_percent_of_their_mean_size": 5.7}, "RPBE against r²SCAN": {"on_each_member's_sign": {"agree": 8, "disagree": 0}, "on_each_pair's_order": {"agree": 27, "disagree": 0, "too_close_to_tell": 1}, "mean_difference": 0.364, "mean_absolute_difference_as_percent_of_the_mean_size": 9.2, "mean_absolute_difference_in_changes_between_members_as_percent_of_their_mean_size": 12.4}}}, {"quantity": "migration barrier in the easiest direction less the perfect crystal's, in eV", "methods_and_checks": ["r²SCAN forms and saddles in the DFT code, from a learned potential's search, with the other methods as single points on those structures, scaled to their own lattices. They're at 0 K, with one defect in a small periodic cell. Each migration barrier counts from the lowest state in its own cell, so a boundary that binds the mover can have a higher one than the crystal and still carry more. A migration barrier leaves out the cost of forming the defect. No antisites were sought. Too few measurements could be compared to pass or fail our migration barriers in conducting compounds. The mean error of r²SCAN was 1.56 eV for 3 loosely measured activation energies of guests in films of TiN (205% of their size, with all of ours too high). Such measurements disagree widely, and a film may have open gaps between its grains."], "members": [{"member": "(0001) twin boundary", "r²SCAN": -0.49, "PBEsol": -0.2, "RPBE": -0.36}, {"member": "(10-12) twin boundary", "note": "For the N interstitial, at the boundary: in this narrow cell it can travel through its periodic image, by a closed row of displaced atoms or by leaving a part of itself behind, which is no lone defect's route. Such forms, and the hops whose proposed paths do so, were set aside. ", "r²SCAN": -1.71, "PBEsol": -1.07, "RPBE": -1.49}, {"member": "(10-11) twin boundary", "r²SCAN": -0.07, "PBEsol": -0.04, "RPBE": -0.18}, {"member": "Σ7 (21-30) twin boundary", "r²SCAN": -1.34, "PBEsol": -0.88, "RPBE": -1.32}, {"member": "Σ13 (31-40) twin boundary", "r²SCAN": -0.78, "PBEsol": -0.38, "RPBE": -0.72}, {"member": "(10-13) twin boundary", "r²SCAN": -1.64, "PBEsol": -1.09, "RPBE": -1.29}, {"member": "(11-21) twin boundary", "r²SCAN": -1.14, "PBEsol": -0.4, "RPBE": -1.01}, {"member": "(11-22) twin boundary", "r²SCAN": -2.32, "PBEsol": -1.88, "RPBE": -2.07}], "agreement": {"margin": 0.05, "all methods": {"on_each_member's_sign": {"agree": 7, "disagree": 0, "too_close_to_tell": 1}, "on_each_pair's_order": {"agree": 25, "disagree": 0, "too_close_to_tell": 3}}, "PBEsol against r²SCAN": {"on_each_member's_sign": {"agree": 7, "disagree": 0, "too_close_to_tell": 1}, "on_each_pair's_order": {"agree": 26, "disagree": 0, "too_close_to_tell": 2}, "mean_difference": 0.444, "mean_absolute_difference_as_percent_of_the_mean_size": 37.4, "mean_absolute_difference_in_changes_between_members_as_percent_of_their_mean_size": 29.2}, "RPBE against r²SCAN": {"on_each_member's_sign": {"agree": 8, "disagree": 0}, "on_each_pair's_order": {"agree": 27, "disagree": 0, "too_close_to_tell": 1}, "mean_difference": 0.131, "mean_absolute_difference_as_percent_of_the_mean_size": 13.4, "mean_absolute_difference_in_changes_between_members_as_percent_of_their_mean_size": 19.7}}}, {"quantity": "activation energy of that mover's dilute flux in the easiest direction less the perfect crystal's, in eV (with the segregation energy counted)", "methods_and_checks": [{"for": ["(0001) twin boundary"], "about": "r²SCAN forms and saddles in the DFT code, from a learned potential's search, with the other methods as single points on those structures, scaled to their own lattices. They're at 0 K, with one defect in a small periodic cell. Each migration barrier counts from the lowest state in its own cell, so a boundary that binds the mover can have a higher one than the crystal and still carry more. A migration barrier leaves out the cost of forming the defect. No antisites were sought. Too few measurements could be compared to pass or fail our migration barriers in conducting compounds. The mean error of r²SCAN was 1.56 eV for 3 loosely measured activation energies of guests in films of TiN (205% of their size, with all of ours too high). Such measurements disagree widely, and a film may have open gaps between its grains."}, {"for": ["(10-12) twin boundary", "(10-11) twin boundary", "Σ7 (21-30) twin boundary", "Σ13 (31-40) twin boundary", "(10-13) twin boundary", "(11-21) twin boundary", "(11-22) twin boundary"], "about": "r²SCAN forms and saddles in the DFT code, from a learned potential's search, with the other methods as single points on those structures, scaled to their own lattices. They're at 0 K, with one defect in a small periodic cell. Each migration barrier counts from the lowest state in its own cell, so a boundary that binds the mover can have a higher one than the crystal and still carry more. A migration barrier leaves out the cost of forming the defect. No antisites were sought. Too few measurements could be compared to pass or fail our migration barriers in conducting compounds. The mean error of r²SCAN was 1.56 eV for 3 loosely measured activation energies of guests in films of TiN (205% of their size, with all of ours too high). Such measurements disagree widely, and a film may have open gaps between its grains. The perfect crystal's energy, from which a segregation energy counts, is corrected to a cell of 432 sites, by r²SCAN's change there, in every method. "}], "members": [{"member": "(0001) twin boundary", "r²SCAN": -0.35, "PBEsol": -0.08, "RPBE": -0.23}, {"member": "(10-12) twin boundary", "note": "For the N interstitial, at the boundary: in this narrow cell it can travel through its periodic image, by a closed row of displaced atoms or by leaving a part of itself behind, which is no lone defect's route. Such forms, and the hops whose proposed paths do so, were set aside. ", "r²SCAN": -6.78, "PBEsol": -6.32, "RPBE": -6.05}, {"member": "(10-11) twin boundary", "r²SCAN": -3.97, "PBEsol": -3.99, "RPBE": -3.75}, {"member": "Σ7 (21-30) twin boundary", "r²SCAN": -7.04, "PBEsol": -6.63, "RPBE": -6.4}, {"member": "Σ13 (31-40) twin boundary", "r²SCAN": -5.97, "PBEsol": -5.54, "RPBE": -5.36}, {"member": "(10-13) twin boundary", "r²SCAN": -6.03, "PBEsol": -5.51, "RPBE": -5.38}, {"member": "(11-21) twin boundary", "r²SCAN": -3.36, "PBEsol": -2.96, "RPBE": -3.14}, {"member": "(11-22) twin boundary", "r²SCAN": -7.49, "PBEsol": -7.06, "RPBE": -6.74}], "agreement": {"margin": 0.05, "all methods": {"on_each_member's_sign": {"agree": 8, "disagree": 0}, "on_each_pair's_order": {"agree": 27, "disagree": 0, "too_close_to_tell": 1}}, "PBEsol against r²SCAN": {"on_each_member's_sign": {"agree": 8, "disagree": 0}, "on_each_pair's_order": {"agree": 27, "disagree": 0, "too_close_to_tell": 1}, "mean_difference": 0.363, "mean_absolute_difference_as_percent_of_the_mean_size": 7.2, "mean_absolute_difference_in_changes_between_members_as_percent_of_their_mean_size": 6.3}, "RPBE against r²SCAN": {"on_each_member's_sign": {"agree": 8, "disagree": 0}, "on_each_pair's_order": {"agree": 27, "disagree": 0, "too_close_to_tell": 1}, "mean_difference": 0.492, "mean_absolute_difference_as_percent_of_the_mean_size": 9.6, "mean_absolute_difference_in_changes_between_members_as_percent_of_their_mean_size": 10.8}}}]}